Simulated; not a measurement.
{"property": "local vibrational modes of a defect", "host": "zinc-blende InP", "formula": "InP", "defect": "Cd on a site of In paired with N on a site of P", "symbol": "Cd_In–N_P", "charge": "-1", "space_group_of_the_host": "F-43m", "series": ["Local modes of N on a site of P paired with another defect, in zinc-blende InP", "Local modes of Cd_In–N_P in zinc-blende InP, by charge", "Local modes of Cd_In–N_P(-1) across hosts"], "method": "Every value is calculated by DFT, and not measured, in the plane-wave PAW program VASP 6.6.1, and is in the meta-GGA r²SCAN unless it's under another method's name. The cell has 64 sites, on the lattice of r²SCAN in our DFT code, with a shifted 2×2×2 k-mesh, a cutoff of 500 eV and the PAW files Cd_GW, In_d, N_GW_new and P_GW. Its charge has a uniform background, and its forces no correction for that. Each run began with a rough one in PBEsol, from neutral atoms, whose mismatch in charge can set off a BRMIX warning there. The form and spin that it starts from were the lowest at this charge in HSE06, in a search of many sites, shapes and spins in our DFT code, on an earlier build, in which this charge is stable for some Fermi levels. That leaves out states whose carrier spreads into the host's bands. Such a search misses a lower form in about 4% of cases. r²SCAN relaxed that start, and moved the light atom (N#1) by ±0.02 Å along three axes. The other force constants began as the perfect supercell's in r²SCAN, with guessed springs for new bonds. Those that a local mode needs were then calculated, by further moves along it, until at least 95% of it lay along calculated moves. That analysis is by our own code. To compare methods, r²SCAN, the screened hybrid HSE06 and the GGAs PBEsol and RPBE were each set to relax the defect in a cell of 64 sites with one k-point, and to move it there along the highest of those modes, up to three (only the highest of a degenerate set), allowing for a small change in their shape. All keep that one lattice. Each method's own would change its values. There is no dispersion term, spin–orbit coupling, temperature or zero-point expansion of the lattice.", "lab_check": "For modes of heavier atoms, r²SCAN passed a check against 45 measured lines in semiconductors, with none in an oxide. It found no mode for one. Its harmonic values of the rest were 2.0% off on average and 9% at worst, and its changes between defects in one host were 8% off, with the right sign in 269 of the 270 that were over 3%. HSE06 was about 2% off, and PBEsol and RPBE 3 to 4% too low. Over both H and heavier atoms, 45 isotope shifts were 4.6% off. Most of the measured lines were read in abstracts, reviews and tables, and no mode in a gap of the host's bands was among them.", "known_error": "No larger cell was tried in this host. In silicon, a cell of this size with this k-mesh mostly gave wavenumbers up to 3% lower than one of 216 sites, and another structure for H beside Pt or Ag. Harder PAW files at 950 eV changed 115 defects' modes by 0.5% on average and 7% at most. Moving every atom changed three defects' by at most 0.2%. A mode near a band's edge can count as local in one cell and not in another, and one can be missed if it's weakly localised, above all in a gap, or if it lies mostly on a displaced neighbour. Under 1,000 cm⁻¹ HSE06's values, which come from its forces, are now and then rough. ", "definitions": "A local mode here lies outside the perfect crystal's phonon bands (over 1% above their top, or in a gap and 2.5% clear of them), and has at least 30% of its kinetic energy on the light atoms and their neighbours. The defect's other atoms may have modes of their own, which are given apart, and only where they were calculated and lie over 2% above the bands. The point group is that of the atoms within about 3 Å of the defect, to 0.05 Å. Modes that it makes degenerate are given as one, at their mean, since the cell's shape and its k-points can split them, and can lower the point group too. Wavenumbers are harmonic unless they're called anharmonic, and are for each element's commonest isotope. Whether a mode shows in infrared absorption or Raman scattering isn't calculated. A light atom's force constants and own wavenumbers are with every other atom held, along its three principal axes, and aren't lines of a spectrum. Its quartiles are those of the wavenumbers among which its kinetic energy along that axis is shared once all atoms move. Inside the host's bands these are rough, since they rest mostly on the perfect crystal's force constants, and are no sharp lines. A small v is a vacancy.", "structure_in_r²SCAN": {"shape": "One Cd lies 0.34 Å from a 4-fold site of In, with 1 N at 2.34 Å and 3 P at 2.61 Å. One N lies on a 4-fold site of P, with 3 In at 2.21 Å and 1 Cd at 2.34 Å. Those two atoms are 2.34 Å apart.", "point_group": "C3v", "atoms_Å": {"N#1": "0.000 0.000 0.000", "In#2": "-1.238 1.346 1.238", "In#3": "1.347 -1.238 1.238", "In#4": "-1.238 -1.239 -1.345", "Cd#5": "1.352 1.351 -1.350"}, "largest_force_left_eV/Å": 0.009}, "electrons_in_r²SCAN": {"net_spin_μB": 0, "least_gap_within_one_spin_at_the_k_point_eV": 1.63, "energies_of_other_net_spins_above_it_unrelaxed_with_64_sites_and_one_k_point_eV": {"2 μB": 1.69}}, "top_of_the_host's_phonon_bands_in_r²SCAN": "341 cm⁻¹, from the force constants of a perfect cell of 216 sites. Those lack the long-range field of the longest longitudinal optical waves, which may lie higher, or in a gap. Without that field a gap among the optical bands can also close, and a mode in it then isn't listed.", "local_modes": [{"r²SCAN_wavenumber_cm⁻¹": 476, "degeneracy": 2, "split_in_this_cell_into_cm⁻¹": [477, 476], "lies": "40% above the host's phonon bands", "shares_of_its_kinetic_energy": {"N#1": 0.95}, "isotopes_in_r²SCAN": [{"change": "¹⁵N in place of ¹⁴N at N#1", "wavenumber_cm⁻¹": 461, "shift_cm⁻¹": -15.2}], "by_method_with_64_sites_and_one_k_point_cm⁻¹": {"r²SCAN": 480, "HSE06": 484, "PBEsol": 471, "RPBE": 463}, "methods'_range_as_%_of_their_mean": 4.4}, {"r²SCAN_wavenumber_cm⁻¹": 393, "degeneracy": 1, "lies": "15% above the host's phonon bands", "shares_of_its_kinetic_energy": {"N#1": 0.89}, "moves_for_a_longest_of_1": {"N#1": "-0.58 -0.58 0.58"}, "changes_of_bonds_with_those_moves": {"N#1–In#2": -0.32, "N#1–In#4": -0.32, "N#1–In#3": -0.32, "N#1–Cd#5": 1.04}, "direction_of_N#1's_move": "0° from a ⟨111⟩ direction", "isotopes_in_r²SCAN": [{"change": "¹⁵N in place of ¹⁴N at N#1", "wavenumber_cm⁻¹": 381, "shift_cm⁻¹": -11.7}], "by_method_with_64_sites_and_one_k_point_cm⁻¹": {"r²SCAN": 394, "HSE06": 400, "PBEsol": 384, "RPBE": 383}, "methods'_range_as_%_of_their_mean": 4.3}], "light_atoms_in_r²SCAN": [{"atom": "N#1", "neighbours_Å": {"In#2": 2.208, "In#4": 2.209, "In#3": 2.209, "Cd#5": 2.34}, "principal_axes": [{"axis": "0.10 0.65 0.75", "force_constant_eV/Å²": 11.1, "own_wavenumber_cm⁻¹": 465, "quartiles_cm⁻¹": [480, 480, 480]}, {"axis": "0.81 -0.49 0.32", "force_constant_eV/Å²": 11.1, "own_wavenumber_cm⁻¹": 465, "quartiles_cm⁻¹": [480, 480, 480]}, {"axis": "0.58 0.58 -0.58", "force_constant_eV/Å²": 7.48, "own_wavenumber_cm⁻¹": 381, "quartiles_cm⁻¹": [390, 390, 390]}]}], "bonds_by_method_with_64_sites_and_one_k_point_Å": {"mean from N#1 to In#2, In#4 and In#3": {"r²SCAN": 2.208, "HSE06": 2.204, "PBEsol": 2.209, "RPBE": 2.218}}, "host_crystal": {"primitive_cell_Å": ["2.9534 -2.9534 0.0000", "-2.9534 0.0000 -2.9533", "2.9534 2.9534 0.0000"], "supercell_matrices": {"64 sites": [[-2, -4, -2], [-2, 0, 2], [-2, 0, -2]]}}, "run_times": ["r²SCAN relaxation, force constants and local modes, in VASP, in the small cell, on a 2×2×2 k-mesh (64 atoms): 5,208 s on 32 vCPUs (AMD EPYC).", "r²SCAN relaxation and displacements, in VASP, in the small cell (64 atoms): 1,393 s on 16 vCPUs (Intel Xeon).", "HSE06 relaxation and displacements, in VASP, in the small cell (64 atoms): 2,164 s on 32 vCPUs (AMD EPYC).", "PBEsol relaxation and displacements, in VASP, in the small cell (64 atoms): 585 s on 16 vCPUs (AMD EPYC).", "RPBE relaxation and displacements, in VASP, in the small cell (64 atoms): 577 s on 16 vCPUs (Intel Xeon).", "r²SCAN single point at another spin, in VASP, in the small cell (64 atoms): 311 s on 16 vCPUs (AMD EPYC)."]}